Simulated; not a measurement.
{"subject": "Diffusion of B as an interstitial along the (101) twin boundary of NiSi (MnP type)", "series": ["Interstitials diffusing along the (101) twin boundary of NiSi (MnP type), in which the moving element changes", "Diffusion of B as an interstitial along grain boundaries of NiSi (MnP type), in which the boundary changes"], "method": "Plane-wave PAW r²SCAN, at a cutoff of 480 eV, with no spin–orbit coupling, zero-point energy, tunnelling or entropy. The periodic cell has 224 sites and one defect, 10.1 Å from its images. Its size is fixed, as are the atoms at its second boundary, 13.3 Å away. The perfect crystal's cell has 96 sites, and meshes that are about as dense. A learned potential proposed the defect's forms and the hops between them, some of several atoms at once, within about 4.5 Å of the boundary. An optimiser of ours then relaxed on r²SCAN's forces the forms that might be lowest, and the forms and saddles of the lowest routes, aiming at 0.03 eV/Å, on 4 k-points and with a Gaussian smearing of 0.25 eV. Those runs had no spin. Hops in which atoms pass from site to site in a ring round the cell, or that take an antisite about half its width from the rest of the defect, were left out. Each relaxed hop was traced from end to end, in steps that move no atom by more than about 1 Å, so a short one may have no points but its ends and its top. No frequencies were calculated. Each energy is a single point on 21 k-points, with a search for lower electronic states, extrapolated from a smearing of 0.15 eV. There the program solves a few k-points and interpolates to the rest, and the search's trials take a coarser mesh. The other methods are such single points on r²SCAN's deciding structures, on 21 k-points, scaled to their own volume of NiSi: PBEsol (360 eV, lengths × 0.9978) and RPBE (360 eV, lengths × 1.0162). Lengths, charges and moments are r²SCAN's. A route is a chain of hops that carries B on without end, at least partly along the named direction, and its migration barrier is its highest point over that defect's lowest form. Each migration barrier counts from the lowest state in its own cell, so where the boundary binds the mover it can have a higher one than the crystal and still carry more.", "known_errors": "In random cases without a gap, a second search, twice as hard and on another potential, changed the easiest direction's value by 0.03 eV on average (2% of the mean value), and by over 0.1 eV in 4 of 32, and the other direction's by 0.02 eV on average (1% of the mean value), and by over 0.1 eV in 3 of 32. In tests, mostly of metals' grain boundaries, a new search in a cell of about twice the area changed the easiest direction's value by 0.15 eV on average (8% of the mean value), and by over 0.1 eV in 7 of 12, and the other direction's by 0.13 eV on average (6% of the mean value), and by over 0.1 eV in 3 of 11. One ordered boundary or interface at 0 K isn't a real one, which is more disordered and has many routes.", "lab_check": "Too few measurements could be compared to pass or fail our migration barriers in conducting compounds. The mean error of r²SCAN was 1.56 eV for 3 loosely measured activation energies of guests in films of TiN (205% of their size, with all of ours too high). Such measurements disagree widely, and a film may have open gaps between its grains.", "clean_boundary": {"method": "r²SCAN", "crystal": "MnP type", "disorientation_deg": 85.01, "energy_J_m2": 0.573, "excess_volume_A": 0.15, "roomiest_hole_radius_A": 2.06, "roomiest_hole_radius_in_the_bulk_A": 1.93, "repeat_in_coincidence_cells": 2, "found_by": "A search of 978 trials on interatomic potentials, ranked by the learned PET-MAD, varied the grains' slide, the boundary's number of atoms and its repeat, at the crystal's composition. r²SCAN relaxed the lowest candidates, and this is the lowest of those that ended soundly, or the simplest that ties with it."}, "doubts": ["Some of these results are doubtful; see the notes after them."], "in_the_perfect_crystal": [{"defect": "B as an interstitial", "searched": {"PET-MAD": {"starts": 37, "forms": 5, "paths": 45}, "r²SCAN": {"forms": 3, "paths": 3, "further_tops_looked_at": 3}}, "forms": [{"form": "A", "B": {"neighbours_A": {"Si": [2.1, 2.1, 2.13, 2.15], "Ni": [2.1, 2.22, 2.23, 2.27, 2.27, 2.43]}, "next_atom_beyond_those_A": 3.23, "Voronoi_volume_A3": 7.9, "Bader_charge_e": -1.09}, "over_the_lowest_form_eV": {"r²SCAN": 0.0}}, {"form": "B", "B": {"neighbours_A": {"Ni": [1.89, 1.91, 1.97], "Si": [1.98, 2.02, 2.24]}, "next_atom_beyond_those_A": 2.57, "Voronoi_volume_A3": 8.4, "Bader_charge_e": -1.25}, "over_the_lowest_form_eV": {"r²SCAN": 0.42}}], "main_hops": [{"hop": 1, "between_forms": ["B", "A"], "atoms_that_move_A": [["B", 1.29]], "B_at_the_top": {"neighbours_A": {"Ni": [1.92, 1.96, 1.98], "Si": [1.96, 2.21, 2.27, 2.31]}, "next_atom_beyond_those_A": 2.65, "Voronoi_volume_A3": 8.2, "Bader_charge_e": -1.01}, "top_over_its_two_ends_eV": {"r²SCAN": [0.06, 0.48]}, "top_over_the_lowest_form_eV": {"r²SCAN": 0.48}}, {"hop": 2, "between_forms": ["A", "B"], "atoms_that_move_A": [["B", 2.13]], "B_at_the_top": {"neighbours_A": {"Si": [1.89, 1.96, 2.32], "Ni": [1.9, 2.05, 2.21]}, "next_atom_beyond_those_A": 2.52, "Voronoi_volume_A3": 8.7, "Bader_charge_e": -1.38}, "top_over_its_two_ends_eV": {"r²SCAN": [0.95, 0.53]}, "top_over_the_lowest_form_eV": {"r²SCAN": 0.95}}], "lowest_route_in_any_direction": {"hops_in_a_repeat": 4, "repeat_A": 5.11, "highest_hop": 2, "migration_barrier_eV": {"r²SCAN": 0.95, "PBEsol": 1.0, "RPBE": 0.79}}}], "at_the_boundary": [{"defect": "B as an interstitial", "searched": {"PET-MAD": {"starts": 142, "forms": 35, "paths": 324}, "r²SCAN": {"forms": 10, "paths": 10, "further_tops_looked_at": 22}}, "forms": [{"form": "A", "B": {"height_A": 0.18, "neighbours_A": {"Ni": [2.02, 2.02, 2.09, 2.2, 2.2], "Si": [2.13, 2.3]}, "next_atom_beyond_those_A": 2.8, "Voronoi_volume_A3": 9.1, "Bader_charge_e": -0.51}, "over_the_lowest_form_eV": {"r²SCAN": 0.0}}, {"form": "B", "B": {"height_A": 0.19, "neighbours_A": {"Ni": [2.02, 2.02, 2.09, 2.2, 2.2], "Si": [2.14, 2.3]}, "next_atom_beyond_those_A": 2.79, "Voronoi_volume_A3": 9.1, "Bader_charge_e": -0.51}, "atoms_between_sites": ["B", "Si", "Si"], "host_atoms_well_off_their_sites": 1, "over_the_lowest_form_eV": {"r²SCAN": 0.0}}, {"form": "C", "B": {"height_A": 0.08, "neighbours_A": {"Si": [2.14, 2.19, 2.22, 2.3], "Ni": [2.19, 2.27, 2.32, 2.32]}, "next_atom_beyond_those_A": 3.32, "Voronoi_volume_A3": 10.3, "Bader_charge_e": -0.84}, "antisites": ["B on Ni"], "atoms_between_sites": ["Ni", "Si"], "host_atoms_well_off_their_sites": 2, "over_the_lowest_form_eV": {"r²SCAN": 0.73}}, {"form": "D", "B": {"height_A": 0.5, "neighbours_A": {"Ni": [2.01, 2.09, 2.17, 2.22], "Si": [2.17, 2.2, 2.4, 2.46]}, "next_atom_beyond_those_A": 2.95, "Voronoi_volume_A3": 10.2, "Bader_charge_e": -0.5}, "atoms_between_sites": ["B", "Ni", "Si"], "host_atoms_well_off_their_sites": 2, "over_the_lowest_form_eV": {"r²SCAN": 0.88}}, {"form": "E", "B": {"height_A": 0.5, "neighbours_A": {"Ni": [2.02, 2.09, 2.17, 2.23], "Si": [2.17, 2.2, 2.4, 2.46]}, "next_atom_beyond_those_A": 2.96, "Voronoi_volume_A3": 10.2, "Bader_charge_e": -0.51}, "atoms_between_sites": ["B", "Ni", "Si"], "host_atoms_well_off_their_sites": 2, "over_the_lowest_form_eV": {"r²SCAN": 0.88}}, {"form": "F", "B": {"height_A": 0.44, "neighbours_A": {"Ni": [1.98, 2.06, 2.11, 2.13, 2.18], "Si": [2.06, 2.06, 2.08]}, "next_atom_beyond_those_A": 2.98, "Voronoi_volume_A3": 7.6, "Bader_charge_e": -1.13}, "over_the_lowest_form_eV": {"r²SCAN": 0.93}}, {"form": "G", "B": {"height_A": 0.44, "neighbours_A": {"Ni": [1.98, 2.06, 2.11, 2.13, 2.18], "Si": [2.06, 2.06, 2.07]}, "next_atom_beyond_those_A": 2.98, "Voronoi_volume_A3": 7.6, "Bader_charge_e": -1.13}, "over_the_lowest_form_eV": {"r²SCAN": 0.94}}, {"form": "H", "B": {"height_A": 0.32, "neighbours_A": {"Si": [2.06, 2.07, 2.09], "Ni": [2.06, 2.08, 2.2, 2.22, 2.24]}, "next_atom_beyond_those_A": 3.14, "Voronoi_volume_A3": 9.0, "Bader_charge_e": -1.06}, "atoms_between_sites": ["B", "Ni", "Si"], "host_atoms_well_off_their_sites": 2, "over_the_lowest_form_eV": {"r²SCAN": 1.2}}], "main_hops": [{"hop": 1, "between_forms": ["C", "E"], "atoms_that_move_A": [["B", 1.16]], "B_at_the_top": {"height_A": 0.26, "neighbours_A": {"Ni": [2.0, 2.1, 2.18], "Si": [2.14, 2.17]}, "next_atom_beyond_those_A": 2.56, "Voronoi_volume_A3": 10.8, "Bader_charge_e": -0.58}, "top_over_its_two_ends_eV": {"r²SCAN": [0.27, 0.11]}, "top_over_the_lowest_form_eV": {"r²SCAN": 0.99}}, {"hop": 2, "between_forms": ["D", "F"], "atoms_that_move_A": [["Ni", 1.77], ["B", 0.9]], "B_at_the_top": {"height_A": 0.55, "neighbours_A": {"Ni": [2.0, 2.08, 2.17, 2.18, 2.4], "Si": [2.08, 2.15, 2.16, 2.4]}, "next_atom_beyond_those_A": 3.38, "Voronoi_volume_A3": 8.7, "Bader_charge_e": -0.8}, "top_over_its_two_ends_eV": {"r²SCAN": [0.46, 0.4]}, "top_over_the_lowest_form_eV": {"r²SCAN": 1.33}}, {"hop": 3, "between_forms": ["E", "G"], "atoms_that_move_A": [["Ni", 1.78], ["B", 0.9]], "B_at_the_top": {"height_A": 0.55, "neighbours_A": {"Ni": [2.0, 2.08, 2.17, 2.18, 2.39], "Si": [2.08, 2.14, 2.16, 2.4]}, "next_atom_beyond_those_A": 3.38, "Voronoi_volume_A3": 8.7, "Bader_charge_e": -0.8}, "top_over_its_two_ends_eV": {"r²SCAN": [0.46, 0.4]}, "top_over_the_lowest_form_eV": {"r²SCAN": 1.34}}, {"hop": 4, "between_forms": ["H", "G"], "atoms_that_move_A": [["Ni", 1.7]], "Ni_at_the_top": {"height_A": 0.09, "neighbours_A": {"B": [2.09], "Si": [2.26, 2.27, 2.41, 2.57], "Ni": [2.55, 2.56, 2.6]}, "next_atom_beyond_those_A": 2.88, "Voronoi_volume_A3": 12.7, "Bader_charge_e": -0.18}, "top_over_its_two_ends_eV": {"r²SCAN": [0.15, 0.42]}, "top_over_the_lowest_form_eV": {"r²SCAN": 1.35}}, {"hop": 5, "between_forms": ["C", "H"], "atoms_that_move_A": [["B", 2.23]], "B_at_the_top": {"height_A": 0.11, "neighbours_A": {"Ni": [1.98, 2.01], "Si": [2.02, 2.04, 2.18]}, "next_atom_beyond_those_A": 2.43, "Voronoi_volume_A3": 9.8, "Bader_charge_e": -1.17}, "top_over_its_two_ends_eV": {"r²SCAN": [0.68, 0.21]}, "top_over_the_lowest_form_eV": {"r²SCAN": 1.41}}, {"hop": 6, "between_forms": ["G", "A"], "atoms_that_move_A": [["B", 2.11]], "B_at_the_top": {"height_A": 0.15, "neighbours_A": {"Ni": [1.98, 2.01, 2.05, 2.12], "Si": [2.05, 2.22, 2.44]}, "next_atom_beyond_those_A": 3.02, "Voronoi_volume_A3": 9.5, "Bader_charge_e": -0.62}, "top_over_its_two_ends_eV": {"r²SCAN": [0.58, 1.51]}, "top_over_the_lowest_form_eV": {"r²SCAN": 1.51}}, {"hop": 7, "between_forms": ["A", "F"], "atoms_that_move_A": [["B", 2.11]], "B_at_the_top": {"height_A": 0.15, "neighbours_A": {"Ni": [1.98, 2.01, 2.05, 2.13], "Si": [2.05, 2.23, 2.45]}, "next_atom_beyond_those_A": 3.03, "Voronoi_volume_A3": 9.5, "Bader_charge_e": -0.62}, "top_over_its_two_ends_eV": {"r²SCAN": [1.51, 0.58]}, "top_over_the_lowest_form_eV": {"r²SCAN": 1.51}}], "lowest_route_along_[010]": {"hops_in_a_repeat": 8, "repeat_A": {"[010]": 6.69, "[-101]": 0.0}, "highest_hop": 7, "migration_barrier_eV": {"r²SCAN": 1.51, "PBEsol": 1.58, "RPBE": 1.34}}, "lowest_route_along_[-101]": {"hops_in_a_repeat": 8, "repeat_A": {"[010]": 0.0, "[-101]": 7.56}, "highest_hop": 5, "migration_barrier_eV": {"r²SCAN": 1.41, "PBEsol": 1.57, "RPBE": 1.34}}}], "result": {"in the perfect crystal": {"migration_barrier_eV": {"r²SCAN": 0.95, "PBEsol": 1.0, "RPBE": 0.79}}, "along [010]": {"migration_barrier_eV": {"r²SCAN": 1.51, "PBEsol": 1.58, "RPBE": 1.34}}, "along [-101]": {"migration_barrier_eV": {"r²SCAN": 1.41, "PBEsol": 1.57, "RPBE": 1.34}}, "segregation_energy_eV_negative_if_bound": {"r²SCAN": -2.14, "PBEsol": -2.13, "RPBE": -1.91}, "easiest_top_over_the_lowest_state_in_the_perfect_crystal_eV": {"r²SCAN": -0.74, "PBEsol": -0.56, "RPBE": -0.57}, "easiest_direction_less_the_perfect_crystal_eV": {"r²SCAN": 0.46, "PBEsol": 0.57, "RPBE": 0.55}, "agreement": "The methods agree on the sign. In r²SCAN, PBEsol and RPBE the migration barrier is higher along the boundary. They span 0.11 eV, or 19% of the largest.", "with_the_segregation_energy_counted": {"about": "That difference plus the segregation energy is the change in the activation energy of the flux that this defect carries, while it's dilute and in equilibrium with the perfect crystal. A strongly bound one soon fills its sites, and then gains less. Another defect may carry more.", "easiest_direction_less_the_perfect_crystal_eV": {"r²SCAN": -1.68, "PBEsol": -1.56, "RPBE": -1.36}, "agreement": "The methods agree on the sign. In r²SCAN, PBEsol and RPBE that flux has a lower activation energy along the boundary. They span 0.32 eV, or 19% of the largest."}, "log10_rates": {"about": "The common logarithm of (kT/h) exp(−E/kT), per second, with that migration barrier as E. The prefactor is assumed, and entropies and correlation are left out, so it may be off by a few powers of ten. It's for a defect that is already there.", "at_100_C": {"easiest direction": {"r²SCAN": -6.2, "PBEsol": -8.3, "RPBE": -5.2, "spread": 3.1}, "perfect crystal": {"r²SCAN": 0.1, "PBEsol": -0.6, "RPBE": 2.2, "spread": 2.8}}, "at_400_C": {"easiest direction": {"r²SCAN": 2.6, "PBEsol": 1.4, "RPBE": 3.1, "spread": 1.7}, "perfect crystal": {"r²SCAN": 6.0, "PBEsol": 5.7, "RPBE": 7.2, "spread": 1.5}}}}, "structures": {"of": "B as an interstitial, at the boundary, relaxed in r²SCAN", "cell_A": [[6.6893, 7.5588, 0.0], [-6.6893, 7.5588, 0.0], [0.0, 0.0, 26.6576]], "boundary_at_z_A": 13.33, "symbols": "Si Si Ni Ni Ni Ni Ni Si Si Ni Ni Si Si Ni Ni Ni Ni Ni Si Si Si Si Ni Ni Ni Ni Ni Si Si Ni Ni Si Si Ni Ni Ni Ni Ni Si Si Si Si Si Si Si Si Ni Ni Ni Ni Ni Ni Ni Ni Si Si Si Si Si Si Si Si Ni Ni Ni Ni Ni Ni Ni Ni Si Si Si Si Si Si Ni Si Si Ni Ni Ni Ni Ni Si Si Si Si Ni Ni Ni Ni Ni Si Si Ni Si Si Si Si Si Si Ni Ni Ni Ni Ni Ni Ni Ni Si Si Si Si Si Si Si Si Ni Ni Ni Ni Ni Ni Ni Ni Si Si Si Si Si Si Si Si Si Si Si Si Ni Ni Ni Ni Ni Ni Ni Ni Si Si Si Si Si Si Si Si Ni Ni Ni Ni Ni Ni Ni Ni Si Si Si Si Si Si Ni Si Si Ni Ni Ni Ni Ni Si Si Si Si Ni Ni Ni Ni Ni Si Si Ni Si Si Si Si Si Si Ni Ni Ni Ni Ni Ni Ni Ni Si Si Si Si Si Si Si Si Ni Ni Ni Ni Ni Ni Ni Ni Si Si Si Si Si Si B", "lowest_form_A": [[2.51, 5.13, 0.21], [5.85, 4.46, 0.3], [0.57, 6.38, 0.34], [4.44, 6.38, 0.34], [0.96, 4.14, 1.7], [4.05, 4.14, 1.7], [2.51, 0.21, 1.78], [0.84, 1.82, 1.82], [4.18, 1.82, 1.82], [5.85, 0.26, 1.91], [5.85, 4.04, 24.75], [0.84, 5.6, 24.84], [4.18, 5.6, 24.84], [2.51, 3.99, 24.88], [0.96, 0.36, 24.96], [4.05, 0.36, 24.96], [4.44, 2.61, 26.31], [0.57, 2.6, 26.31], [5.85, 0.68, 26.36], [2.51, 1.35, 26.45], [2.51, 12.69, 0.21], [5.85, 12.02, 0.3], [0.57, 13.94, 0.34], [4.44, 13.94, 0.34], [0.96, 11.7, 1.7], [4.05, 11.7, 1.7], [2.51, 7.77, 1.78], [0.84, 9.38, 1.82], [4.18, 9.38, 1.82], [5.85, 7.82, 1.91], [5.85, 11.6, 24.75], [0.84, 13.16, 24.84], [4.18, 13.16, 24.84], [2.51, 11.55, 24.88], [0.96, 7.92, 24.96], [4.05, 7.92, 24.96], [4.44, 10.16, 26.31], [0.57, 10.16, 26.31], [5.85, 8.24, 26.36], [2.51, 8.91, 26.45], [0.83, 6.3, 2.58], [4.18, 6.3, 2.58], [5.85, 4.37, 3.2], [2.51, 4.4, 3.32], [2.5, 1.31, 3.83], [5.86, 1.31, 3.88], [0.83, 2.87, 4.03], [4.18, 2.87, 4.03], [2.51, 6.61, 4.13], [5.85, 6.58, 4.14], [4.18, 0.66, 5.45], [0.84, 0.66, 5.46], [5.86, 4.37, 5.5], [2.5, 4.37, 5.55], [4.18, 5.95, 5.69], [0.83, 5.96, 5.69], [4.18, 2.87, 6.29], [0.82, 2.87, 6.3], [5.86, 0.94, 7.01], [2.5, 0.95, 7.02], [5.86, 5.41, 7.64], [2.5, 5.41, 7.65], [4.18, 6.99, 7.8], [0.82, 6.99, 7.83], [5.86, 3.14, 7.86], [2.5, 3.15, 7.86], [0.82, 4.79, 9.2], [4.18, 4.76, 9.19], [5.85, 0.93, 9.29], [2.51, 0.93, 9.29], [0.83, 2.5, 9.43], [4.18, 2.5, 9.45], [4.18, 6.97, 10.04], [0.78, 7.0, 10.14], [5.87, 5.08, 10.72], [2.49, 5.08, 10.72], [0.84, 3.53, 11.42], [5.83, 2.0, 11.46], [2.53, 2.0, 11.46], [4.18, 3.62, 11.46], [5.78, 7.22, 11.62], [2.58, 7.22, 11.62], [2.29, 4.94, 12.98], [6.07, 4.94, 12.98], [0.81, 6.86, 13.03], [4.18, 6.3, 13.1], [4.18, 2.77, 13.51], [0.85, 3.07, 13.62], [6.01, 1.18, 13.66], [2.35, 1.18, 13.66], [5.75, 3.44, 15.05], [2.61, 3.44, 15.05], [4.18, 7.36, 15.11], [2.51, 5.76, 15.14], [5.85, 5.76, 15.14], [0.8, 7.3, 15.23], [2.51, 1.27, 15.93], [5.85, 1.27, 15.93], [0.83, 3.18, 16.54], [4.18, 3.15, 16.65], [4.18, 6.26, 17.15], [0.83, 6.25, 17.22], [5.85, 4.7, 17.36], [2.51, 4.7, 17.36], [4.18, 0.94, 17.46], [0.84, 0.97, 17.47], [2.51, 6.9, 18.78], [5.85, 6.9, 18.79], [0.84, 3.19, 18.84], [4.18, 3.2, 18.88], [2.51, 1.61, 19.01], [5.85, 1.6, 19.03], [2.51, 4.7, 19.62], [5.86, 4.7, 19.63], [0.83, 6.63, 20.36], [4.18, 6.63, 20.36], [0.84, 2.17, 20.97], [4.18, 2.16, 20.98], [2.51, 0.58, 21.12], [5.86, 0.58, 21.16], [0.84, 4.43, 21.2], [4.18, 4.43, 21.2], [5.85, 2.79, 22.52], [2.51, 2.83, 22.52], [0.83, 6.64, 22.63], [4.18, 6.64, 22.63], [5.85, 5.08, 22.77], [2.51, 5.08, 22.83], [2.51, 0.62, 23.34], [5.85, 0.59, 23.46], [0.83, 2.52, 24.07], [4.18, 2.52, 24.07], [0.83, 13.86, 2.58], [4.18, 13.86, 2.58], [5.85, 11.93, 3.19], [2.51, 11.96, 3.31], [2.51, 8.86, 3.83], [5.85, 8.86, 3.88], [0.83, 10.43, 4.03], [4.18, 10.42, 4.03], [2.5, 14.17, 4.13], [5.86, 14.14, 4.14], [4.18, 8.21, 5.46], [0.85, 8.22, 5.46], [5.85, 11.93, 5.5], [2.51, 11.93, 5.54], [4.18, 13.51, 5.67], [0.84, 13.52, 5.69], [4.18, 10.41, 6.29], [0.84, 10.42, 6.3], [5.85, 8.49, 7.04], [2.51, 8.49, 7.04], [5.85, 12.95, 7.62], [2.51, 12.96, 7.64], [4.18, 14.55, 7.76], [0.85, 14.55, 7.83], [5.84, 10.7, 7.87], [2.52, 10.7, 7.88], [0.86, 12.34, 9.2], [4.18, 12.29, 9.2], [5.86, 8.49, 9.31], [2.5, 8.49, 9.31], [0.84, 10.05, 9.43], [4.18, 10.04, 9.52], [4.18, 14.49, 9.96], [0.88, 14.56, 10.14], [5.85, 12.6, 10.76], [2.51, 12.6, 10.76], [0.82, 11.09, 11.42], [5.86, 9.53, 11.52], [2.5, 9.53, 11.52], [4.18, 11.12, 11.59], [5.6, 14.8, 11.69], [2.76, 14.8, 11.68], [2.2, 12.48, 13.0], [6.16, 12.48, 13.0], [0.86, 14.42, 13.03], [4.18, 13.48, 13.18], [4.18, 9.92, 13.56], [0.82, 10.63, 13.62], [6.14, 8.71, 13.68], [2.23, 8.71, 13.68], [5.74, 10.95, 15.03], [2.62, 10.95, 15.03], [4.18, 14.85, 15.09], [2.49, 13.25, 15.18], [5.87, 13.25, 15.19], [0.86, 14.86, 15.23], [2.49, 8.8, 15.92], [5.87, 8.8, 15.92], [0.84, 10.74, 16.54], [4.18, 10.7, 16.64], [4.18, 13.8, 17.18], [0.84, 13.81, 17.22], [5.86, 12.24, 17.37], [2.5, 12.24, 17.36], [4.18, 8.51, 17.46], [0.83, 8.53, 17.47], [2.51, 14.46, 18.79], [5.85, 14.46, 18.8], [0.83, 10.75, 18.84], [4.18, 10.75, 18.87], [2.5, 9.17, 19.01], [5.85, 9.16, 19.02], [2.5, 12.26, 19.63], [5.86, 12.25, 19.64], [0.83, 14.19, 20.36], [4.18, 14.18, 20.37], [0.84, 9.72, 20.97], [4.18, 9.72, 20.98], [2.51, 8.14, 21.12], [5.86, 8.14, 21.16], [0.84, 11.99, 21.2], [4.18, 11.98, 21.2], [5.85, 10.35, 22.52], [2.51, 10.38, 22.52], [0.83, 14.2, 22.63], [4.18, 14.2, 22.63], [5.85, 12.64, 22.77], [2.51, 12.64, 22.83], [2.51, 8.18, 23.34], [5.85, 8.14, 23.46], [0.83, 10.08, 24.07], [4.18, 10.08, 24.07], [4.18, 0.5, 13.14]], "top_of_the_easiest_route_A": [[2.51, 5.13, 0.21], [5.85, 4.46, 0.3], [0.57, 6.38, 0.34], [4.44, 6.38, 0.34], [0.96, 4.14, 1.7], [4.05, 4.14, 1.7], [2.51, 0.21, 1.78], [0.84, 1.82, 1.82], [4.18, 1.82, 1.82], [5.85, 0.26, 1.91], [5.85, 4.04, 24.75], [0.84, 5.6, 24.84], [4.18, 5.6, 24.84], [2.51, 3.99, 24.88], [0.96, 0.36, 24.96], [4.05, 0.36, 24.96], [4.44, 2.61, 26.31], [0.57, 2.6, 26.31], [5.85, 0.68, 26.36], [2.51, 1.35, 26.45], [2.51, 12.69, 0.21], [5.85, 12.02, 0.3], [0.57, 13.94, 0.34], [4.44, 13.94, 0.34], [0.96, 11.7, 1.7], [4.05, 11.7, 1.7], [2.51, 7.77, 1.78], [0.84, 9.38, 1.82], [4.18, 9.38, 1.82], [5.85, 7.82, 1.91], [5.85, 11.6, 24.75], [0.84, 13.16, 24.84], [4.18, 13.16, 24.84], [2.51, 11.55, 24.88], [0.96, 7.92, 24.96], [4.05, 7.92, 24.96], [4.44, 10.16, 26.31], [0.57, 10.16, 26.31], [5.85, 8.24, 26.36], [2.51, 8.91, 26.45], [0.84, 6.3, 2.58], [4.18, 6.31, 2.58], [5.85, 4.38, 3.19], [2.51, 4.41, 3.32], [2.51, 1.31, 3.82], [5.86, 1.31, 3.87], [0.84, 2.88, 4.02], [4.19, 2.88, 4.02], [2.51, 6.62, 4.13], [5.85, 6.58, 4.14], [4.18, 0.67, 5.44], [0.86, 0.68, 5.45], [5.86, 4.39, 5.5], [2.52, 4.39, 5.54], [4.19, 5.98, 5.7], [0.84, 5.97, 5.68], [4.19, 2.88, 6.28], [0.85, 2.88, 6.29], [5.86, 0.96, 7.0], [2.53, 0.97, 7.01], [5.84, 5.43, 7.65], [2.53, 5.44, 7.65], [4.19, 7.02, 7.82], [0.84, 7.01, 7.8], [5.84, 3.18, 7.85], [2.53, 3.18, 7.86], [0.91, 4.82, 9.21], [4.16, 4.84, 9.25], [5.84, 0.97, 9.26], [2.56, 1.0, 9.27], [0.87, 2.54, 9.43], [4.21, 2.57, 9.49], [4.2, 7.04, 10.1], [0.78, 7.02, 10.07], [5.9, 5.15, 10.76], [2.55, 5.08, 11.04], [0.84, 3.61, 11.41], [5.88, 1.99, 11.49], [2.54, 2.08, 11.53], [4.28, 3.64, 11.5], [5.99, 7.34, 11.5], [2.46, 7.34, 11.54], [3.99, 5.01, 13.75], [6.3, 5.01, 12.99], [0.61, 6.79, 13.08], [4.36, 7.21, 12.92], [4.16, 2.64, 13.52], [0.82, 3.03, 13.55], [5.99, 1.17, 13.68], [2.38, 1.18, 13.69], [5.76, 3.43, 15.03], [2.52, 3.35, 15.1], [4.09, 7.25, 15.16], [2.4, 5.59, 15.27], [5.82, 5.71, 15.2], [0.85, 7.29, 15.24], [2.49, 1.22, 15.96], [5.85, 1.25, 15.92], [0.81, 3.12, 16.59], [4.17, 3.12, 16.65], [4.15, 6.21, 17.23], [0.82, 6.24, 17.25], [5.84, 4.66, 17.38], [2.47, 4.64, 17.42], [4.19, 0.92, 17.49], [0.8, 0.94, 17.49], [2.5, 6.89, 18.82], [5.83, 6.88, 18.81], [0.82, 3.16, 18.87], [4.18, 3.17, 18.89], [2.5, 1.59, 19.01], [5.85, 1.58, 19.04], [2.5, 4.68, 19.67], [5.85, 4.68, 19.65], [0.82, 6.61, 20.38], [4.17, 6.61, 20.38], [0.83, 2.15, 20.98], [4.18, 2.14, 20.99], [2.5, 0.56, 21.12], [5.85, 0.56, 21.17], [0.82, 4.41, 21.22], [4.17, 4.41, 21.22], [5.85, 2.79, 22.53], [2.5, 2.82, 22.53], [0.82, 6.64, 22.64], [4.18, 6.63, 22.64], [5.85, 5.08, 22.78], [2.5, 5.07, 22.84], [2.5, 0.62, 23.35], [5.85, 0.58, 23.47], [0.83, 2.52, 24.07], [4.18, 2.52, 24.08], [0.83, 13.86, 2.58], [4.19, 13.86, 2.58], [5.86, 11.93, 3.19], [2.51, 11.97, 3.3], [2.51, 8.87, 3.82], [5.86, 8.87, 3.88], [0.83, 10.44, 4.01], [4.19, 10.44, 4.01], [2.51, 14.18, 4.12], [5.86, 14.14, 4.13], [4.18, 8.23, 5.44], [0.85, 8.23, 5.44], [5.87, 11.94, 5.49], [2.51, 11.94, 5.52], [4.19, 13.52, 5.66], [0.84, 13.53, 5.67], [4.19, 10.43, 6.28], [0.84, 10.44, 6.28], [5.86, 8.5, 7.0], [2.52, 8.51, 7.01], [5.88, 12.96, 7.64], [2.52, 12.98, 7.62], [4.2, 14.56, 7.74], [0.86, 14.57, 7.77], [5.87, 10.71, 7.84], [2.52, 10.71, 7.85], [0.85, 12.37, 9.16], [4.19, 12.33, 9.15], [5.89, 8.53, 9.26], [2.51, 8.52, 9.27], [0.83, 10.08, 9.4], [4.19, 10.06, 9.43], [4.19, 14.52, 9.96], [0.95, 14.59, 10.02], [5.87, 12.64, 10.71], [2.52, 12.66, 10.72], [0.83, 11.14, 11.37], [5.88, 9.62, 11.45], [2.49, 9.61, 11.47], [4.17, 11.16, 11.42], [5.71, 14.82, 11.58], [2.67, 14.86, 11.58], [2.34, 12.5, 12.97], [5.89, 12.47, 12.97], [0.94, 14.47, 13.04], [4.14, 14.04, 13.16], [4.19, 10.43, 13.5], [0.85, 10.56, 13.55], [5.95, 8.75, 13.65], [2.45, 8.7, 13.66], [5.79, 10.97, 15.06], [2.57, 10.96, 15.04], [4.17, 14.89, 15.21], [2.5, 13.28, 15.16], [5.84, 13.28, 15.14], [0.82, 14.86, 15.22], [2.5, 8.82, 15.92], [5.81, 8.76, 15.9], [0.82, 10.73, 16.55], [4.17, 10.69, 16.63], [4.17, 13.78, 17.2], [0.82, 13.78, 17.2], [5.85, 12.22, 17.37], [2.49, 12.23, 17.37], [4.16, 8.48, 17.48], [0.82, 8.52, 17.48], [2.5, 14.44, 18.79], [5.84, 14.44, 18.81], [0.82, 10.73, 18.85], [4.17, 10.74, 18.87], [2.5, 9.16, 19.02], [5.83, 9.14, 19.04], [2.5, 12.24, 19.63], [5.84, 12.24, 19.64], [0.82, 14.18, 20.37], [4.17, 14.18, 20.37], [0.83, 9.71, 20.98], [4.17, 9.71, 20.98], [2.5, 8.13, 21.12], [5.84, 8.12, 21.17], [0.84, 11.98, 21.21], [4.16, 11.97, 21.21], [5.84, 10.34, 22.52], [2.5, 10.38, 22.53], [0.83, 14.2, 22.64], [4.18, 14.2, 22.64], [5.84, 12.63, 22.78], [2.5, 12.63, 22.83], [2.51, 8.18, 23.35], [5.85, 8.14, 23.47], [0.83, 10.08, 24.08], [4.18, 10.08, 24.08], [2.56, 6.31, 13.22]]}, "notes_on_the_results": {"doubts": ["For B as an interstitial, at the boundary: its route along [010] passes a form with an atom on another element's site, and such routes weren't sought systematically.", "For B as an interstitial, at the boundary: its route along [-101] passes a form with an atom on another element's site, and such routes weren't sought systematically."]}, "run_times": ["search for forms and paths on the learned potential PET-MAD (225 atoms): 5,995 s on 16 vCPUs (AMD EPYC).", "r²SCAN relaxations of forms, paths and saddles in the DFT code, 14 runs (225 atoms): 11 to 121 s each on one H100.", "force constants on the learned potential PET-MAD, from which DFT's optimiser starts, 9 runs (225 atoms): 66 to 285 s each on 8 vCPUs (AMD EPYC, Intel Xeon).", "search for forms and paths on the learned potential PET-MAD, 14 runs (97 to 225 atoms): 2 to 1,379 s each on 8 vCPUs (AMD EPYC, Intel Xeon).", "r²SCAN single point, with a search for lower electronic states, in the DFT code, 15 runs (225 atoms): 53 to 64 s each on one H100.", "PBEsol stresses of the perfect crystal, for its lattice, in the DFT code (8 atoms): 54 s on 16 vCPUs (AMD EPYC).", "PBEsol single point, with a search for lower electronic states, in the DFT code, 6 runs (225 atoms): 27 to 41 s each on one H100.", "RPBE stresses of the perfect crystal, for its lattice, in the DFT code (8 atoms): 49 s on 16 vCPUs (AMD EPYC).", "RPBE single point, with a search for lower electronic states, in the DFT code, 6 runs (225 atoms): 29 to 35 s each on one H100.", "r²SCAN single point, with a search for lower electronic states, in the DFT code (224 atoms): 55 s on one H200.", "PBEsol single point, with a search for lower electronic states, in the DFT code (224 atoms): 27 s on one H200.", "RPBE single point, with a search for lower electronic states, in the DFT code (224 atoms): 39 s on one H200.", "r²SCAN relaxations of forms, paths and saddles in the DFT code, 6 runs (97 atoms): 149 to 491 s each on 8 vCPUs (AMD EPYC, AMD EPYC 9755).", "r²SCAN single point, with a search for lower electronic states, in the DFT code, 5 runs (96 to 97 atoms): 411 to 581 s each on 8 vCPUs (AMD EPYC, AMD EPYC 9755).", "PBEsol single point, with a search for lower electronic states, in the DFT code, 3 runs (96 to 97 atoms): 172 to 224 s each on 8 vCPUs (AMD EPYC, AMD EPYC 9755).", "RPBE single point, with a search for lower electronic states, in the DFT code, 3 runs (96 to 97 atoms): 156 to 246 s each on 8 vCPUs (AMD EPYC, AMD EPYC 9755)."]}